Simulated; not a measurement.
{"material": "P4/mmm BaNb₄O₆(001) on P6₃/mmc WSe₂(0001)", "family": "metals on semiconductors and insulators", "design": {"substrate": "WSe2", "film": "BaNb4O6", "fit": 1}, "method": "One abrupt interface between two stoichiometric slabs in vacuum, at 0 K, with the film strained to the substrate. Indices are on the axes of each space group's standard setting. Each crystal was relaxed beforehand in r²SCAN+rVV10 in VASP. The learned potential PET-MAD ranked its faces and endings, and with D3 chose the arrangement, and but for magnetic metals and some other magnets set the film's thinning and inner displacements and each slab's far face, which DFT holds as they are. r²SCAN+rVV10 in our DFT code (PAW, 480 eV, dipole correction) relaxed up to 6 Å on each side of the interface, and the same atoms of each slab alone, for up to three pairs of endings. The values are those of the pair with the highest work of separation less the cost of its two cuts, which is the potential's less what the bare slabs gain in DFT. Band edges are those of the unstrained bulk crystals in HSE06, plus any spin–orbit shift from r²SCAN in VASP, lined up by the atoms' potentials in each slab's middle, and followed to the interface along any field there.", "check_against_measurements": {"summary": "The barriers were compared with published measurements on 249 pairs, whatever face was measured and with a pair's two barriers related by its measured gap, and were 0.45 eV off for electrons and 0.53 for holes (root mean square), with the largest misses on wide gaps. Their differences between two substrates under one metal beat predicting none, though for electrons only narrowly without the gaps of over 5 eV, but those between two metals on one substrate didn't: they were 0.44 eV off against 0.38, though 70% of those measured at 0.2 eV or more had the right sign. The works were compared with those of 62 pairs, mostly from liquid drops on ceramics or glass and then raised by 28% (the median by which the solid metals' calculated surface energies exceed their liquids' measured surface tensions), and were 0.76 J/m² too high on average, most of all on nitrides, SiC and diamond, and their differences were worse than predicting none (1.04 against 0.54 J/m²). The dipole is unchecked. Where two metals' barriers were calculated to differ by 0.65 eV or more, the measured difference was typically a third of that, so a ranking of metals is the calculation's, and may not hold in real contacts. The 25 electron barriers that were calculated at 0.6 eV or less, with 1.5 eV or more for holes, were 0.5 eV too low on average. About a fifth of the library was added after this comparison: most of its magnets, ordered alloys and semimetals, every crystal of over 24 atoms, and those with Pr, Nd or a noble gas. Eleven electron barriers with those metals, seven of them Cr's, were then 0.77 eV off, or 0.43 without Cr on BN, which was 2.2 eV too low. Three more were stopped unfinished.", "properties": {"electron barrier": {"bar": "missed, with an error in a change of substrate of 0.63 eV, against a bar of 0.40 and 1.31 for predicting no change", "least_change_taken_as_resolved": "0.65 eV"}, "hole barrier": {"bar": "missed, with an error in a change of substrate of 0.80 eV, against a bar of 0.40 and 1.71 for predicting no change", "least_change_taken_as_resolved": "0.8 eV"}}, "failed": {"a barrier's change between two metals on one substrate": "an error of 0.44 eV, against a bar of 0.40 and 0.38 for predicting no change", "work of separation": "an error in a change of 1.04 J/m², against a bar of 0.45 and 0.54 for predicting no change"}}, "known_limit": "Against measurements of liquid metals on crystals with a gap, this method's works of separation did worse than predicting no change. They are those of ideal, clean faces, and can be many times the measured ones, above all on diamond, SiC and nitrides.", "warnings": ["Nothing tests how far the two crystals would react in time, or whether this interface could be grown. Other faces, endings or oxygen contents can give very different values."], "caution": "Some of these results are doubtful; see the notes after them.", "substrate": {"formula": "WSe2", "space_group": "P6_3/mmc", "lattice_lengths_A": [3.299, 3.299, 13.083], "face": "(0001)", "cells_in_the_ending": 1, "outer_planes_before_relaxing": "Se, W at 1.7 Å", "on_the_relaxed_bare_face": "each element's outermost atom lies at a depth of 0.0 Å for Se and 1.7 Å for W", "hse06_gap_eV": 1.42, "r2scan_rvv10_gap_without_spin_orbit_coupling_eV": 1.12, "spin_orbit_coupling_included": true, "bare_ionisation_energy_eV": 5.12, "bare_electron_affinity_eV": 3.7}, "film": {"formula": "BaNb4O6", "space_group": "P4/mmm", "lattice_lengths_A": [4.181, 4.181, 8.195], "face": "(001)", "cells_in_the_ending": 1, "outer_planes_before_relaxing": "NbO₂, Nb₂O at 2.1 Å", "on_the_relaxed_bare_face": "each element's outermost atom lies at a depth of 0.0 Å for O, 0.1 Å for Nb and 6.2 Å for Ba", "note": "The lattice lengths are the unstrained crystal's, and the bare levels the strained film's.", "bare_work_function_eV": 2.99}, "fit": "5 cells of BaNb₄O₆(001) on 9 of WSe₂(0001), with [110] along [1-100], in 84.8 Å² and 218 atoms; the film is strained by +0.4% and −3.4% in the plane and +1.2% along its normal", "values": {"electron_barrier_eV": 0.21, "hole_barrier_eV": 1.21, "work_of_separation_J_per_m2": 0.74, "shortest_distance_across_A": 2.86, "interface_dipole_eV": -0.93}, "standard_errors": {"electron_barrier_eV": 0.2, "hole_barrier_eV": 0.2, "interface_dipole_eV": 0.2}, "definitions": {"electron_barrier_eV": "The substrate's conduction edge less the Fermi level.", "hole_barrier_eV": "The Fermi level less the substrate's valence edge.", "work_of_separation_J_per_m2": "The energy to part the interface into two relaxed slabs, with the film still strained.", "shortest_distance_across_A": "The shortest distance between an atom of the substrate and one of the film.", "interface_dipole_eV": "How far joining raises the film's levels against the substrate's, from where a common vacuum level puts them.", "standard_errors": "Rough allowances for tied endings, a field in a slab, charge in r²SCAN's bands or a semimetal's gap on the k-mesh. They aren't statistical, and leave out the method's own error."}, "search": ["the learned potential PET-MAD, with D3's dispersion, relaxed 32 placings of 2 pairs of endings, and has a work of separation of 0.77 J/m² for this one", "WSe₂ ends, before relaxing and in one cell of its face, in Se, W at 1.7 Å", "BaNb₄O₆ ends, before relaxing and in one cell of its face, in NbO₂, Nb₂O at 2.1 Å"], "other_endings": ["in the same DFT with BaNb₄O₆ ending in BaO, NbO₂ at 2.0 Å, which ranks 0.08 J/m² behind: electron barrier 0.33 eV, hole barrier 1.09 eV, dipole −3.03 eV and work of separation 0.67 J/m², with a bare work function of 1.00 eV for BaNb₄O₆ and Ba–Se nearest across (its joined cell's furthest atom, of W, moved 1.92 Å; less sure, for a rearranged joined cell and a rearranged bare slab)"], "bonding": "shortest distance across 2.86 Å (Nb–Se, the film's atom first); contacts within 1.17 times their covalent radii and 0.7 Å of both atoms' shortest: Nb–Se 5.9 per nm² at 2.86–3.18 Å", "structure": {"cell_A": [[0.0, 5.715, 0.0], [-14.847, -2.857, 0.0], [0.0, 0.0, 53.76]], "symbols": "Se W Se Se W Se Se W Se Se W Se Se W Se Se W Se Se W Se Se W Se Se W Se Se W Se Se W Se Se W Se Se W Se Se W Se Se W Se Se W Se Se W Se Se W Se Se W Se Se W Se Se W Se Se W Se Se W Se Se W Se Se W Se Se W Se Se W Se Se W Se Se W Se Se W Se Se W Se Se W Se Se W Se Se W Se Se W Se Se W Se Ba O O O Nb Nb Nb O Nb O O Ba O O O Nb Nb Nb O Nb O O Ba O O O Nb Nb Nb O Nb O O Ba O O O Nb Nb Nb O Nb O O Ba O O O Nb Nb Nb O Nb O O Ba O O O Nb Nb Nb O Nb O O Ba O O O Nb Nb Nb O Nb O O Ba O O O Nb Nb Nb O Nb O O Ba O O O Nb Nb Nb O Nb O O Ba O O O Nb Nb Nb O Nb O O", "substrate_atoms": 108, "positions_from_the_learned_potential_A": [[-11.54, 0.95, 6.63], [-13.19, 1.9, 8.29], [-11.54, 0.95, 9.95], [-13.2, 1.9, 13.27], [-11.55, 0.95, 14.93], [-13.2, 1.9, 16.6], [-11.55, 0.95, 19.81], [-13.2, 1.9, 21.48], [-11.55, 0.95, 23.14], [-13.2, 1.95, 26.46], [-11.57, 1.01, 28.14], [-13.22, 1.96, 29.78], [-8.24, 0.95, 6.63], [-9.89, 1.9, 8.29], [-8.24, 0.95, 9.95], [-9.9, 1.9, 13.27], [-8.25, 0.95, 14.93], [-9.9, 1.9, 16.6], [-8.25, 0.95, 19.81], [-9.9, 1.9, 21.48], [-8.25, 0.95, 23.14], [-9.91, 1.96, 26.48], [-8.25, 1.0, 28.12], [-9.88, 1.95, 29.78], [-9.89, 3.8, 6.63], [-11.54, -0.96, 8.29], [-9.89, 3.8, 9.95], [-11.55, -0.95, 13.27], [-9.9, -1.9, 14.93], [-11.55, -0.95, 16.6], [-9.9, -1.9, 19.81], [-11.55, -0.95, 21.48], [-9.9, -1.9, 23.14], [-11.56, -0.9, 26.48], [-9.91, -1.85, 28.14], [-11.59, -0.9, 29.78], [-4.94, 0.95, 6.63], [-6.59, 1.9, 8.29], [-4.95, 0.95, 9.95], [-6.6, 1.9, 13.27], [-4.95, 0.95, 14.93], [-6.6, 1.9, 16.6], [-4.95, 0.95, 19.81], [-6.6, 1.9, 21.48], [-4.95, 0.95, 23.14], [-6.61, 1.95, 26.45], [-4.98, 1.01, 28.13], [-6.61, 1.96, 29.78], [-6.59, 3.8, 6.63], [-8.24, -0.96, 8.29], [-6.59, 3.8, 9.95], [-8.25, -0.95, 13.27], [-6.6, 3.81, 14.93], [-8.25, -0.95, 16.6], [-6.6, 3.81, 19.81], [-8.25, -0.95, 21.48], [-6.6, 3.81, 23.14], [-8.27, -0.9, 26.46], [-6.62, 3.85, 28.11], [-8.25, -0.89, 29.77], [-1.64, 0.95, 6.63], [-3.3, 1.9, 8.29], [-1.65, 0.95, 9.95], [-3.3, 1.9, 13.27], [-1.65, 0.95, 14.93], [-3.3, 1.9, 16.6], [-1.65, 0.95, 19.81], [-3.3, 1.9, 21.48], [-1.65, 0.95, 23.14], [-3.31, 1.96, 26.48], [-1.65, 1.01, 28.13], [-3.32, 1.95, 29.79], [-3.29, 3.8, 6.63], [-4.95, 4.76, 8.29], [-3.3, 3.8, 9.95], [-4.95, 4.76, 13.27], [-3.3, 3.81, 14.93], [-4.95, 4.76, 16.6], [-3.3, 3.81, 19.81], [-4.95, 4.76, 21.48], [-3.3, 3.81, 23.14], [-4.95, -0.9, 26.47], [-3.31, 3.87, 28.14], [-4.99, -0.89, 29.77], [-13.19, -1.91, 6.63], [-14.84, -0.96, 8.29], [-13.19, -1.91, 9.95], [-0.0, 1.9, 13.27], [-13.2, -1.9, 14.93], [-0.0, 1.9, 16.6], [-13.2, -1.9, 19.81], [-0.0, 1.9, 21.48], [-13.2, -1.9, 23.14], [-0.02, 1.95, 26.45], [-13.23, -1.85, 28.12], [-0.01, 1.97, 29.78], [-14.84, 0.95, 6.63], [-1.65, 4.76, 8.29], [-14.84, 0.95, 9.95], [-1.65, 4.76, 13.27], [-0.0, 3.81, 14.93], [-1.65, 4.76, 16.6], [-0.0, 3.81, 19.81], [-1.65, 4.76, 21.48], [-0.0, 3.81, 23.14], [-1.67, 4.82, 26.47], [-0.01, 3.86, 28.11], [-1.63, 4.82, 29.78], [-0.43, 1.95, 47.04], [-0.44, 4.8, 47.13], [-13.79, 0.52, 45.15], [-1.92, 3.38, 45.15], [-0.43, 4.81, 45.07], [-13.79, 0.52, 43.01], [-1.91, 3.38, 43.01], [-0.43, 1.95, 43.04], [-0.43, 4.81, 40.97], [-13.79, 0.52, 40.89], [-1.92, 3.38, 40.89], [-0.43, 1.95, 38.87], [-0.43, 4.81, 38.87], [-13.79, 0.52, 36.86], [-1.91, 3.38, 36.86], [-0.43, 4.81, 36.8], [-13.79, 0.52, 34.69], [-1.9, 3.39, 34.71], [-0.43, 1.95, 34.82], [-0.44, 4.81, 32.68], [-13.79, 0.52, 32.64], [-1.91, 3.37, 32.65], [-6.36, 1.95, 47.04], [-6.38, -0.91, 47.13], [-4.89, 3.38, 45.15], [-7.86, 3.38, 45.15], [-6.37, -0.9, 45.07], [-4.88, 3.38, 43.01], [-7.85, 3.38, 43.01], [-6.37, 1.95, 43.04], [-6.37, -0.91, 40.97], [-4.89, 3.38, 40.89], [-7.85, 3.38, 40.89], [-6.37, 1.95, 38.87], [-6.37, -0.91, 38.87], [-4.88, 3.38, 36.87], [-7.85, 3.38, 36.86], [-6.37, -0.91, 36.8], [-4.89, 3.39, 34.71], [-7.84, 3.39, 34.7], [-6.37, 1.95, 34.82], [-6.36, -0.9, 32.68], [-4.89, 3.37, 32.65], [-7.85, 3.38, 32.64], [-3.4, 4.81, 47.04], [-3.41, 1.95, 47.13], [-1.92, 0.52, 45.15], [-4.89, 0.52, 45.15], [-3.4, 1.95, 45.07], [-1.91, 0.52, 43.01], [-4.88, 0.53, 43.01], [-3.4, 4.81, 43.04], [-3.4, 1.95, 40.97], [-1.92, 0.52, 40.89], [-4.89, 0.52, 40.89], [-3.4, 4.81, 38.87], [-3.4, 1.95, 38.87], [-1.92, 0.52, 36.86], [-4.88, 0.52, 36.86], [-3.4, 1.95, 36.8], [-1.9, 0.51, 34.71], [-4.9, 0.51, 34.71], [-3.4, 4.81, 34.82], [-3.4, 1.95, 32.7], [-1.91, 0.53, 32.65], [-4.89, 0.54, 32.65], [-12.3, 1.95, 47.04], [-12.32, -0.91, 47.13], [-10.82, 3.38, 45.15], [-13.8, -2.33, 45.15], [-12.31, -0.9, 45.07], [-10.82, 3.38, 43.01], [-13.79, -2.33, 43.01], [-12.31, 1.95, 43.04], [-12.31, -0.91, 40.97], [-10.82, 3.38, 40.89], [-13.79, -2.33, 40.89], [-12.31, 1.95, 38.87], [-12.31, -0.91, 38.87], [-10.82, 3.38, 36.87], [-13.79, -2.33, 36.86], [-12.31, -0.91, 36.8], [-10.82, 3.38, 34.71], [-13.79, -2.34, 34.7], [-12.31, 1.95, 34.82], [-12.29, -0.9, 32.69], [-10.82, 3.38, 32.65], [-13.79, -2.33, 32.64], [-9.33, -0.9, 47.04], [-9.35, 1.95, 47.13], [-7.85, 0.52, 45.15], [-10.83, 0.52, 45.15], [-9.34, 1.95, 45.07], [-7.85, 0.52, 43.01], [-10.82, 0.53, 43.01], [-9.34, -0.91, 43.04], [-9.34, 1.95, 40.97], [-7.85, 0.52, 40.89], [-10.82, 0.52, 40.89], [-9.34, -0.91, 38.87], [-9.34, 1.95, 38.87], [-7.86, 0.52, 36.86], [-10.82, 0.52, 36.86], [-9.34, 1.95, 36.8], [-7.84, 0.51, 34.7], [-10.82, 0.52, 34.71], [-9.33, -0.91, 34.82], [-9.35, 1.95, 32.69], [-7.85, 0.53, 32.64], [-10.82, 0.52, 32.65]], "relaxed_positions_A": [[-11.54, 0.95, 6.63], [-13.19, 1.9, 8.29], [-11.54, 0.95, 9.95], [-13.2, 1.9, 13.27], [-11.55, 0.95, 14.93], [-13.2, 1.9, 16.6], [-11.55, 0.95, 19.81], [-13.2, 1.9, 21.48], [-11.55, 0.95, 23.14], [-13.19, 1.92, 26.42], [-11.55, 0.98, 28.11], [-13.21, 1.93, 29.76], [-8.24, 0.95, 6.63], [-9.89, 1.9, 8.29], [-8.24, 0.95, 9.95], [-9.9, 1.9, 13.27], [-8.25, 0.95, 14.93], [-9.9, 1.9, 16.6], [-8.25, 0.95, 19.81], [-9.9, 1.9, 21.48], [-8.25, 0.95, 23.14], [-9.9, 1.93, 26.44], [-8.24, 0.97, 28.09], [-9.87, 1.92, 29.77], [-9.89, 3.8, 6.63], [-11.54, -0.96, 8.29], [-9.89, 3.8, 9.95], [-11.55, -0.95, 13.27], [-9.9, -1.9, 14.93], [-11.55, -0.95, 16.6], [-9.9, -1.9, 19.81], [-11.55, -0.95, 21.48], [-9.9, -1.9, 23.14], [-11.56, -0.93, 26.44], [-9.91, -1.88, 28.11], [-11.59, -0.93, 29.77], [-4.94, 0.95, 6.63], [-6.59, 1.9, 8.29], [-4.95, 0.95, 9.95], [-6.6, 1.9, 13.27], [-4.95, 0.95, 14.93], [-6.6, 1.9, 16.6], [-4.95, 0.95, 19.81], [-6.6, 1.9, 21.48], [-4.95, 0.95, 23.14], [-6.6, 1.92, 26.41], [-4.97, 0.97, 28.1], [-6.6, 1.93, 29.76], [-6.59, 3.8, 6.63], [-8.24, -0.96, 8.29], [-6.59, 3.8, 9.95], [-8.25, -0.95, 13.27], [-6.6, 3.81, 14.93], [-8.25, -0.95, 16.6], [-6.6, 3.81, 19.81], [-8.25, -0.95, 21.48], [-6.6, 3.81, 23.14], [-8.27, -0.94, 26.42], [-6.61, 3.82, 28.08], [-8.25, -0.93, 29.75], [-1.64, 0.95, 6.63], [-3.3, 1.9, 8.29], [-1.65, 0.95, 9.95], [-3.3, 1.9, 13.27], [-1.65, 0.95, 14.93], [-3.3, 1.9, 16.6], [-1.65, 0.95, 19.81], [-3.3, 1.9, 21.48], [-1.65, 0.95, 23.14], [-3.31, 1.93, 26.45], [-1.65, 0.97, 28.1], [-3.31, 1.92, 29.77], [-3.29, 3.8, 6.63], [-4.95, 4.76, 8.29], [-3.3, 3.8, 9.95], [-4.95, 4.76, 13.27], [-3.3, 3.81, 14.93], [-4.95, 4.76, 16.6], [-3.3, 3.81, 19.81], [-4.95, 4.76, 21.48], [-3.3, 3.81, 23.14], [-4.95, -0.94, 26.43], [-3.31, 3.83, 28.12], [-4.99, -0.93, 29.76], [-13.19, -1.91, 6.63], [-14.84, -0.96, 8.29], [-13.19, -1.91, 9.95], [0.0, 1.9, 13.27], [-13.2, -1.9, 14.93], [0.0, 1.9, 16.6], [-13.2, -1.9, 19.81], [0.0, 1.9, 21.48], [-13.2, -1.9, 23.14], [-0.01, 1.92, 26.41], [-13.22, -1.89, 28.09], [-0.01, 1.93, 29.76], [-14.84, 0.95, 6.63], [-1.65, 4.76, 8.29], [-14.84, 0.95, 9.95], [-1.65, 4.76, 13.27], [0.0, 3.81, 14.93], [-1.65, 4.76, 16.6], [0.0, 3.81, 19.81], [-1.65, 4.76, 21.48], [0.0, 3.81, 23.14], [-1.66, 4.78, 26.44], [0.01, 3.82, 28.08], [-1.61, 4.79, 29.76], [-0.42, 1.95, 46.98], [-0.44, 4.8, 47.07], [-13.79, 0.52, 45.08], [-1.91, 3.38, 45.08], [-0.43, 4.81, 45.0], [-13.79, 0.52, 42.94], [-1.91, 3.38, 42.94], [-0.43, 1.95, 42.97], [-0.43, 4.81, 40.91], [-13.79, 0.52, 40.83], [-1.91, 3.38, 40.83], [-0.43, 1.95, 38.8], [-0.43, 4.81, 38.8], [-13.79, 0.52, 36.79], [-1.91, 3.38, 36.79], [-0.42, 4.81, 36.72], [-13.79, 0.52, 34.64], [-1.91, 3.38, 34.64], [-0.43, 1.95, 34.71], [-0.44, 4.81, 32.63], [-13.79, 0.52, 32.59], [-1.91, 3.37, 32.59], [-6.36, 1.95, 46.98], [-6.38, -0.91, 47.07], [-4.88, 3.38, 45.08], [-7.85, 3.38, 45.08], [-6.37, -0.9, 45.0], [-4.88, 3.38, 42.94], [-7.85, 3.38, 42.94], [-6.37, 1.95, 42.97], [-6.37, -0.91, 40.91], [-4.88, 3.38, 40.83], [-7.85, 3.38, 40.83], [-6.36, 1.95, 38.8], [-6.37, -0.91, 38.8], [-4.88, 3.38, 36.79], [-7.85, 3.38, 36.79], [-6.37, -0.91, 36.72], [-4.88, 3.38, 34.65], [-7.85, 3.38, 34.64], [-6.37, 1.95, 34.71], [-6.36, -0.91, 32.63], [-4.88, 3.37, 32.59], [-7.84, 3.37, 32.59], [-3.39, 4.81, 46.98], [-3.41, 1.95, 47.07], [-1.91, 0.52, 45.08], [-4.88, 0.52, 45.08], [-3.4, 1.95, 45.0], [-1.91, 0.52, 42.94], [-4.88, 0.53, 42.94], [-3.4, 4.81, 42.97], [-3.4, 1.95, 40.91], [-1.91, 0.52, 40.83], [-4.88, 0.52, 40.83], [-3.39, 4.81, 38.8], [-3.4, 1.95, 38.8], [-1.91, 0.52, 36.79], [-4.88, 0.52, 36.79], [-3.4, 1.95, 36.72], [-1.91, 0.52, 34.64], [-4.88, 0.52, 34.64], [-3.4, 4.81, 34.71], [-3.39, 1.95, 32.63], [-1.91, 0.53, 32.59], [-4.88, 0.53, 32.59], [-12.3, 1.95, 46.98], [-12.32, -0.91, 47.07], [-10.82, 3.38, 45.08], [-13.79, -2.33, 45.08], [-12.31, -0.9, 45.0], [-10.82, 3.38, 42.94], [-13.78, -2.33, 42.94], [-12.31, 1.95, 42.97], [-12.3, -0.91, 40.91], [-10.82, 3.38, 40.83], [-13.79, -2.34, 40.83], [-12.3, 1.95, 38.8], [-12.31, -0.91, 38.8], [-10.82, 3.38, 36.79], [-13.79, -2.34, 36.79], [-12.31, -0.91, 36.72], [-10.82, 3.38, 34.64], [-13.79, -2.34, 34.64], [-12.3, 1.95, 34.71], [-12.29, -0.91, 32.63], [-10.82, 3.38, 32.59], [-13.79, -2.33, 32.59], [-9.33, -0.9, 46.98], [-9.35, 1.95, 47.07], [-7.85, 0.52, 45.08], [-10.82, 0.52, 45.08], [-9.34, 1.95, 45.0], [-7.85, 0.52, 42.94], [-10.82, 0.53, 42.94], [-9.34, -0.91, 42.97], [-9.34, 1.95, 40.91], [-7.85, 0.52, 40.83], [-10.82, 0.52, 40.83], [-9.33, -0.91, 38.8], [-9.34, 1.95, 38.8], [-7.85, 0.52, 36.79], [-10.82, 0.52, 36.79], [-9.33, 1.95, 36.72], [-7.85, 0.52, 34.64], [-10.82, 0.52, 34.64], [-9.33, -0.91, 34.71], [-9.34, 1.95, 32.63], [-7.85, 0.53, 32.59], [-10.82, 0.52, 32.59]], "largest_force_eV_per_A": 0.076}, "notes_on_the_results": {"warnings": ["The Fermi level has reached r²SCAN's own conduction band, whose carriers hold it back, so the barriers are less sure. The edges are read just behind the relaxed atoms.", "Alone, the slab of WSe₂ has rearranged, moving an atom of Se by 1.9 Å. Its bare levels are that slab's, and the work is measured against it."]}, "run_times": ["structure search with the learned potential PET-MAD and D3 (218 atoms): 367 s on 16 vCPUs (AMD EPYC).", "r²SCAN+rVV10 potentials and edges of a bulk crystal in our DFT code (6 atoms): 6 s on 16 vCPUs (AMD EPYC).", "HSE06 band edges of a bulk crystal in our DFT code (6 atoms): 15 s on 16 vCPUs (AMD EPYC).", "r²SCAN+rVV10 relaxation of a slab in our DFT code, 5 runs (108 to 218 atoms): 252 to 2,433 s each on 16 vCPUs (Intel Xeon).", "r²SCAN+rVV10 single point of a slab in our DFT code, 2 runs (218 atoms): 351 to 357 s each on 60 vCPUs (Intel Xeon).", "r²SCAN+rVV10 single point of a slab in our DFT code, 3 runs (108 to 110 atoms): 78 to 407 s each on 16 vCPUs (AMD EPYC, Intel Xeon)."]}